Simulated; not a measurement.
{"formula": "Fr3O4At", "space_group": "Imm2", "property": "band gap", "method": {"name": "HSE06, without phonons or spin–orbit coupling, but for the values that name the coupling", "program": "dft", "known_error": "We have no test against measurement on compounds of Po or At, and in our tests on 56 of Tl, Pb or Bi, HSE06 without spin–orbit coupling missed the measured gap by 0.5 eV on average, and was usually too wide."}, "notes": ["HSE06's band edges were sought on its k-mesh, at points where the ground state's bands lie at or near their edges, and where its own levels pointed to a narrower gap. So a place that symmetry doesn't fix is usually taken from those bands, and is only rough.", "The change that spin–orbit coupling makes to the gap is from HSE06 made self-consistent with it.", "In our tests on 16 gaps under 4 eV, HSE06 with the coupling was 0.2 eV narrower than measured on average, and it can be 1 eV narrower in an ionic crystal.", "Coordinates of k are in the reciprocal axes of the conventional cell.", "The remaining notes are on the crystal's structure and ground state.", "Nearly all the compounds of At and Fr from which the hull is built are copies of like elements' compounds, so a missing competing phase is likelier than usual.", "Spin–orbit coupling, left out unless a result names it, is strong in At. In our r²SCAN tests it raised four astatides' formation energies by 0.2 eV per At atom, lowered KAtF₄'s by as much, and narrowed the astatides' gaps by up to 0.9 eV."], "values": {"band_gap_eV": 3.01, "gap_type": "indirect", "valence_top_at": "zone-boundary point k = (0.5, 0.5, 0)", "conduction_bottom_at": "near k = (0.44, 0.06, 0)", "least_direct_gap_eV": 3.06, "least_direct_gap_at": "zone-boundary point k = (0.5, 0.5, 0)", "band_gap_with_spin_orbit_eV": 2.85, "least_direct_gap_with_spin_orbit_eV": 2.9}, "structure": {"cell": {"a": 6.562, "b": 10.125, "c": 6.416}, "sites": [["Fr", "2a", 0, 0, 0], ["Fr", "4d", 0, 0.2488, 0.4747], ["O", "4c", 0.2716, 0, 0.6675], ["O", "4d", 0, 0.297, 0.9499], ["At", "2b", 0, 0.5, 0.9744]], "relaxed_in": "r²SCAN+rVV10", "starting_structure": "a guess, made by putting other elements into another crystal's structure, with its cell estimated from like compounds, by learned potentials and a fit to DFT's volumes"}, "ground_state": {"method": "r²SCAN+rVV10", "program": "dft", "energy_above_hull_meV_per_atom": 17, "band_gap_eV": 2.24, "band_gap_with_spin_orbit_eV": 2.08, "magnetic_order": "none"}, "notes_on_the_results": {"notes": ["At their nearest, the two edges' k-points lie 0.28 Å⁻¹ apart."]}, "run_times": {"this_property": ["HSE06 single point with band energies, 2 runs (8 atoms): 18 s (16 k-points, bands at 4 k-points) and 53 s (48 k-points, bands at 5 k-points) on 16 vCPUs (Intel Xeon).", "HSE06+SOC single point with band energies (8 atoms, 16 k-points, bands at 4 k-points): 9.2 min on 32 vCPUs (Intel Xeon).", "Together these used 5.2 vCPU-hours."]}}